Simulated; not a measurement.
{"formula": "Sr3Ir8B6", "space_group": "Fmmm", "property": "Bader charges", "method": {"name": "r²SCAN, with Bader's analysis of the density", "program": "our DFT code", "known_error": "In our tests on over 100 crystals, our DFT code's and VASP's mean charges of an element differed by 0.01 e in the median, and by about 0.3 e at most, in perchlorates, where our DFT code's match a calculation with all the electrons."}, "notes": ["Sites are numbered by element in the order of the structure's list, and are given only where an element's atoms differ by 0.05 e or more.", "A Bader charge is not an oxidation state: in a salt it's usually smaller, and in an alloy it also counts how the atoms share the space.", "Our own script averages the atoms' charges, and gives any maximum of the density on a bond between two like atoms of a non-metal or metalloid to those atoms.", "Electrons between the atoms, as in an electride, count as an atom's unless the density has a maximum there.", "The values leave out spin–orbit coupling."], "structure": {"cell": {"a": 5.607, "b": 10.005, "c": 17.163}, "sites": [["Sr", "4a", 0, 0, 0], ["Sr", "8i", 0, 0, 0.181], ["Ir", "8f", 0.25, 0.25, 0.25], ["Ir", "8i", 0, 0, 0.4131], ["Ir", "16j", 0.25, 0.25, 0.0841], ["B", "8h", 0, 0.3345, 0], ["B", "16m", 0, 0.1628, 0.3296]], "relaxed_in": "r²SCAN", "starting_structure": "a guess, made by putting other elements into another crystal's structure, and relaxing or resizing it with learned potentials"}, "values": {"mean_charges_e": {"Sr": 1.39, "Ir": -0.55, "B": 0.04}, "charges_of_unlike_sites_e": {"Ir1": -0.69, "Ir2": -0.6, "Ir3": -0.46}, "mean_basin_volumes_Å3": {"Sr": 15.8, "Ir": 18.4, "B": 7.7}}, "ground_state": {"method": "r²SCAN", "program": "our DFT code", "energy_above_hull_meV_per_atom": 9, "magnetic_order": "none"}, "run_times": {"this_property": ["Our DFT code, r²SCAN single point with Bader charges (17 atoms, 375 k-points): 20 s on 16 vCPUs (AMD EPYC)."]}}